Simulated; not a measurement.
{"series": "Reactions with SiH2I2 in the gas: exchange of ligands, by its Si–I, at a precursor's Cl", "what_changes": "the precursor, which may be a fragment of one or the product of its earlier exchanges, and may never have been made", "about": "These values are gathered from the members' own records, and the series may have further members that aren't given here. A pair of members is compared in the methods that have both. The methods disagree on it if two put it in opposite orders, each by more than any stated margin, and it's otherwise too close to tell if one is within that margin. Signs are counted likewise. A percentage is null where the mean size is within the margin. Agreement between methods doesn't show that they're right.", "quantities": [{"quantity": "the reaction's enthalpy at 298 K, in kJ/mol", "methods_and_checks": ["Single points in def2-TZVPD in PySCF, on ωB97X-D3(BJ) structures (or in a few cases ωB97X-V's) that the learned potential OrbMol-v2 proposed, with harmonic thermal terms. Each is one reaction of free molecules in the gas, which was listed by rule, and the pair may react faster in another way. Against measurements on small molecules, ωB97M-V missed three of our five marks. Its reaction enthalpies are off by 7 kJ/mol on average (8%) in 27 cases with no transition metal, which passed, and by 20 (24%) in 14 with one, which missed. Its 16 rates of abstraction are off threefold on average, which passed. Its 12 other rates are off twentyfold, and their changes between like cases by 106%, which missed. The worst are its only two of transition metals: Ti(NMe2)4 with NH3 is ten million times too slow, for no known reason, and Fe(CO)4 with H2, which changes spin, 20,000 times too fast. Its 20 activation energies are off by 7 kJ/mol (42%), which missed. In that order CCSD(T), which lacks that Ti case, is off by 6%, 16%, elevenfold, eightfold and 21%. Four more cases have no calculated rate. Nearly all the rates are of silanes and germanes, and none is of Mo, W, Ru, Rh or Ir, nor of an exchange between centres, a silylation, an addition to an oxo or a transfer of O."], "members": [{"member": "Al(CH3)2Cl + SiH2I2 → Al(CH3)2I + SiH2ClI", "ωB97M-V": -1.0, "PW6B95-D3(BJ)": 0.7, "PBE0-D3(BJ)": 0.1, "r²SCAN-D4": 0.3}, {"member": "AlCl3 + SiH2I2 → AlCl2I + SiH2ClI", "ωB97M-V": -2.0, "PW6B95-D3(BJ)": -1.4, "PBE0-D3(BJ)": -1.2, "r²SCAN-D4": -0.5}, {"member": "BCl3 + SiH2I2 → BCl2I + SiH2ClI", "ωB97M-V": 14.8, "PW6B95-D3(BJ)": 15.7, "PBE0-D3(BJ)": 16.6, "r²SCAN-D4": 14.4}, {"member": "Co(tmeda)Cl2 + SiH2I2 → Co(tmeda)ClI + SiH2ClI (tmeda is tetramethylethylenediamine, C6H16N2) (Co(tmeda)Cl2 as a quartet) (Co(tmeda)ClI as a quartet)", "ωB97M-V": -30.0, "PW6B95-D3(BJ)": -27.8, "PBE0-D3(BJ)": -27.3, "r²SCAN-D4": -28.8}, {"member": "CoCl2 + SiH2I2 → CoClI + SiH2ClI (CoCl2 as a quartet) (CoClI as a quartet)", "ωB97M-V": -28.3, "PW6B95-D3(BJ)": -29.2, "PBE0-D3(BJ)": -27.1, "r²SCAN-D4": -30.5}, {"member": "CrO2Cl2 + SiH2I2 → CrO2ClI + SiH2ClI", "ωB97M-V": -25.0, "PW6B95-D3(BJ)": -27.0, "PBE0-D3(BJ)": -23.6, "r²SCAN-D4": -23.6}, {"member": "CuCl + SiH2I2 → CuI + SiH2ClI", "note": "Its own record has doubts.", "ωB97M-V": -56.5, "PW6B95-D3(BJ)": -57.2, "PBE0-D3(BJ)": -54.9, "r²SCAN-D4": -55.6}, {"member": "GeCl4 + SiH2I2 → GeCl3I + SiH2ClI", "ωB97M-V": -21.9, "PW6B95-D3(BJ)": -22.4, "PBE0-D3(BJ)": -20.4, "r²SCAN-D4": -21.1}, {"member": "HfCl4 + SiH2I2 → HfCl3I + SiH2ClI", "ωB97M-V": 3.0, "PW6B95-D3(BJ)": 2.3, "PBE0-D3(BJ)": 4.0, "r²SCAN-D4": 3.7}, {"member": "InCl3 + SiH2I2 → InCl2I + SiH2ClI", "ωB97M-V": -44.7, "PW6B95-D3(BJ)": -44.5, "PBE0-D3(BJ)": -42.6, "r²SCAN-D4": -44.3}, {"member": "IrCl(CO)3 + SiH2I2 → IrI(CO)3 + SiH2ClI", "ωB97M-V": -49.1, "PW6B95-D3(BJ)": -48.4, "PBE0-D3(BJ)": -47.6, "r²SCAN-D4": -46.9}, {"member": "IrCl3 + SiH2I2 → IrCl2I + SiH2ClI (IrCl3 as a triplet) (IrCl2I as a triplet)", "note": "Its own record has doubts.", "ωB97M-V": -67.4, "PW6B95-D3(BJ)": -69.8, "PBE0-D3(BJ)": -65.8, "r²SCAN-D4": -65.7}, {"member": "MoCl4 + SiH2I2 → MoCl3I + SiH2ClI (MoCl4 as a triplet) (MoCl3I as a triplet)", "ωB97M-V": -19.6, "PW6B95-D3(BJ)": -22.6, "PBE0-D3(BJ)": -19.7, "r²SCAN-D4": -20.9}, {"member": "MoCl5 + SiH2I2 → MoCl4I + SiH2ClI", "ωB97M-V": -23.1, "PW6B95-D3(BJ)": -28.1, "PBE0-D3(BJ)": -24.0, "r²SCAN-D4": -23.0}, {"member": "MoO2Cl2 + SiH2I2 → MoO2ClI + SiH2ClI", "ωB97M-V": -13.3, "PW6B95-D3(BJ)": -15.0, "PBE0-D3(BJ)": -12.3, "r²SCAN-D4": -13.0}, {"member": "MoOCl3 + SiH2I2 → MoOCl2I + SiH2ClI", "ωB97M-V": -23.3, "PW6B95-D3(BJ)": -25.4, "PBE0-D3(BJ)": -22.4, "r²SCAN-D4": -22.7}, {"member": "MoOCl4 + SiH2I2 → MoOCl3I + SiH2ClI", "ωB97M-V": -13.8, "PW6B95-D3(BJ)": -17.0, "PBE0-D3(BJ)": -13.6, "r²SCAN-D4": -11.6}, {"member": "NbCl5 + SiH2I2 → NbCl4I + SiH2ClI", "ωB97M-V": -5.1, "PW6B95-D3(BJ)": -9.0, "PBE0-D3(BJ)": -5.7, "r²SCAN-D4": -4.4}, {"member": "Ni(tmeda)Cl2 + SiH2I2 → Ni(tmeda)ClI + SiH2ClI (tmeda is tetramethylethylenediamine, C6H16N2) (Ni(tmeda)Cl2 as a triplet) (Ni(tmeda)ClI as a triplet)", "ωB97M-V": -31.0, "PW6B95-D3(BJ)": -29.8, "PBE0-D3(BJ)": -28.8, "r²SCAN-D4": -29.2}, {"member": "NiCl2 + SiH2I2 → NiClI + SiH2ClI (NiCl2 as a triplet) (NiClI as a triplet)", "ωB97M-V": -31.0, "PW6B95-D3(BJ)": -32.5, "PBE0-D3(BJ)": -30.5, "r²SCAN-D4": -36.4}, {"member": "PtCl2(CO)2 + SiH2I2 → PtClI(CO)2 + SiH2ClI", "ωB97M-V": -52.5, "PW6B95-D3(BJ)": -51.5, "PBE0-D3(BJ)": -48.8, "r²SCAN-D4": -47.4}, {"member": "ReCl5 + SiH2I2 → ReCl4I + SiH2ClI (ReCl5 as a triplet) (ReCl4I as a triplet)", "note": "Its own record has doubts.", "ωB97M-V": -26.8, "PW6B95-D3(BJ)": -31.3, "PBE0-D3(BJ)": -27.2, "r²SCAN-D4": -26.5}, {"member": "RhCl(CO)2 + SiH2I2 → RhI(CO)2 + SiH2ClI", "note": "Its own record has doubts.", "ωB97M-V": -43.5, "PW6B95-D3(BJ)": -43.6, "PBE0-D3(BJ)": -41.6, "r²SCAN-D4": -41.7}, {"member": "RhCl(PF3)2 + SiH2I2 → RhI(PF3)2 + SiH2ClI", "note": "Its own record has doubts.", "ωB97M-V": -47.7, "PW6B95-D3(BJ)": -48.6, "PBE0-D3(BJ)": -45.8, "r²SCAN-D4": -44.5}, {"member": "RhCl3 + SiH2I2 → RhCl2I + SiH2ClI (RhCl2I as a triplet)", "note": "Its own record has doubts.", "ωB97M-V": -64.7, "PW6B95-D3(BJ)": -78.7, "PBE0-D3(BJ)": -82.0, "r²SCAN-D4": -92.7}, {"member": "RuCl4 + SiH2I2 → RuCl3I + SiH2ClI", "note": "Its own record has doubts.", "ωB97M-V": -49.7, "PW6B95-D3(BJ)": -54.1, "PBE0-D3(BJ)": -50.9, "r²SCAN-D4": -51.9}, {"member": "ScCl3 + SiH2I2 → ScCl2I + SiH2ClI", "ωB97M-V": -2.1, "PW6B95-D3(BJ)": -1.8, "PBE0-D3(BJ)": -0.7, "r²SCAN-D4": -2.8}, {"member": "SiCl4 + SiH2I2 → SiCl3I + SiH2ClI", "ωB97M-V": 6.4, "PW6B95-D3(BJ)": 6.0, "PBE0-D3(BJ)": 6.5, "r²SCAN-D4": 7.3}, {"member": "SiHCl3 + SiH2I2 → SiHCl2I + SiH2ClI", "ωB97M-V": 6.1, "PW6B95-D3(BJ)": 6.0, "PBE0-D3(BJ)": 6.1, "r²SCAN-D4": 6.4}, {"member": "SnCl2 + SiH2I2 → SnClI + SiH2ClI", "ωB97M-V": -25.7, "PW6B95-D3(BJ)": -27.6, "PBE0-D3(BJ)": -26.4, "r²SCAN-D4": -27.4}, {"member": "SnCl4 + SiH2I2 → SnCl3I + SiH2ClI", "ωB97M-V": -36.8, "PW6B95-D3(BJ)": -37.2, "PBE0-D3(BJ)": -35.2, "r²SCAN-D4": -35.9}, {"member": "TaCl5 + SiH2I2 → TaCl4I + SiH2ClI", "ωB97M-V": 1.6, "PW6B95-D3(BJ)": -1.6, "PBE0-D3(BJ)": 1.2, "r²SCAN-D4": 2.2}, {"member": "Ti(CH3)Cl3 + SiH2I2 → Ti(CH3)Cl2I + SiH2ClI", "ωB97M-V": 1.8, "PW6B95-D3(BJ)": -0.4, "PBE0-D3(BJ)": 1.8, "r²SCAN-D4": -0.1}, {"member": "TiCl4 + SiH2I2 → TiCl3I + SiH2ClI", "ωB97M-V": -1.0, "PW6B95-D3(BJ)": -4.3, "PBE0-D3(BJ)": -1.6, "r²SCAN-D4": -3.3}, {"member": "VCl4 + SiH2I2 → VCl3I + SiH2ClI", "ωB97M-V": -9.5, "PW6B95-D3(BJ)": -13.2, "PBE0-D3(BJ)": -10.3, "r²SCAN-D4": -12.3}, {"member": "VOCl3 + SiH2I2 → VOCl2I + SiH2ClI", "ωB97M-V": -10.8, "PW6B95-D3(BJ)": -13.8, "PBE0-D3(BJ)": -10.8, "r²SCAN-D4": -12.3}, {"member": "WCl5 + SiH2I2 → WCl4I + SiH2ClI", "note": "Its own record has doubts.", "ωB97M-V": -15.8, "PW6B95-D3(BJ)": -19.8, "PBE0-D3(BJ)": -16.2, "r²SCAN-D4": -15.6}, {"member": "WCl6 + SiH2I2 → WCl5I + SiH2ClI", "ωB97M-V": 0.2, "PW6B95-D3(BJ)": -7.2, "PBE0-D3(BJ)": -3.6, "r²SCAN-D4": -1.7}, {"member": "WO2Cl2 + SiH2I2 → WO2ClI + SiH2ClI", "note": "Its own record has doubts.", "ωB97M-V": -8.5, "PBE0-D3(BJ)": -7.3, "r²SCAN-D4": -8.1}, {"member": "WOCl4 + SiH2I2 → WOCl3I + SiH2ClI", "ωB97M-V": -3.4, "PW6B95-D3(BJ)": -6.4, "PBE0-D3(BJ)": -3.7, "r²SCAN-D4": -2.6}, {"member": "YCl3 + SiH2I2 → YCl2I + SiH2ClI", "ωB97M-V": -6.2, "PW6B95-D3(BJ)": -4.8, "PBE0-D3(BJ)": -3.8, "r²SCAN-D4": -4.8}, {"member": "ZnCl2 + SiH2I2 → ZnClI + SiH2ClI", "ωB97M-V": -38.3, "PW6B95-D3(BJ)": -37.1, "PBE0-D3(BJ)": -35.3, "r²SCAN-D4": -36.6}, {"member": "ZrCl4 + SiH2I2 → ZrCl3I + SiH2ClI", "note": "Its own record has doubts.", "ωB97M-V": 1.2, "PBE0-D3(BJ)": 1.5, "r²SCAN-D4": 0.8}], "agreement": {"margin": 4.0, "all methods": {"on_each_member's_sign": {"agree": 32, "disagree": 0, "too_close_to_tell": 11}, "on_each_pair's_order": {"agree": 769, "disagree": 0, "too_close_to_tell": 134}}, "PBE0-D3(BJ) against ωB97M-V": {"on_each_member's_sign": {"agree": 32, "disagree": 0, "too_close_to_tell": 11}, "on_each_pair's_order": {"agree": 787, "disagree": 0, "too_close_to_tell": 116}, "mean_difference": 0.305, "mean_absolute_difference_as_percent_of_the_mean_size": 7.1, "mean_absolute_difference_in_changes_between_members_as_percent_of_their_mean_size": 9.4}, "r²SCAN-D4 against ωB97M-V": {"on_each_member's_sign": {"agree": 33, "disagree": 0, "too_close_to_tell": 10}, "on_each_pair's_order": {"agree": 784, "disagree": 0, "too_close_to_tell": 119}, "mean_difference": -0.402, "mean_absolute_difference_as_percent_of_the_mean_size": 9.1, "mean_absolute_difference_in_changes_between_members_as_percent_of_their_mean_size": 13.2}, "PW6B95-D3(BJ) against ωB97M-V": {"on_each_member's_sign": {"agree": 32, "disagree": 0, "too_close_to_tell": 9}, "on_each_pair's_order": {"agree": 712, "disagree": 0, "too_close_to_tell": 108}, "mean_difference": -1.77, "mean_absolute_difference_as_percent_of_the_mean_size": 10.0, "mean_absolute_difference_in_changes_between_members_as_percent_of_their_mean_size": 12.1}}}, {"quantity": "the enthalpy of the fastest path's highest saddle over the free reactants at 298 K, in kJ/mol", "methods_and_checks": ["Single points in def2-TZVPD in PySCF, on ωB97X-D3(BJ) structures (or in a few cases ωB97X-V's) that the learned potential OrbMol-v2 proposed, with harmonic thermal terms. Each is one reaction of free molecules in the gas, which was listed by rule, and the pair may react faster in another way. Against measurements on small molecules, ωB97M-V missed three of our five marks. Its reaction enthalpies are off by 7 kJ/mol on average (8%) in 27 cases with no transition metal, which passed, and by 20 (24%) in 14 with one, which missed. Its 16 rates of abstraction are off threefold on average, which passed. Its 12 other rates are off twentyfold, and their changes between like cases by 106%, which missed. The worst are its only two of transition metals: Ti(NMe2)4 with NH3 is ten million times too slow, for no known reason, and Fe(CO)4 with H2, which changes spin, 20,000 times too fast. Its 20 activation energies are off by 7 kJ/mol (42%), which missed. In that order CCSD(T), which lacks that Ti case, is off by 6%, 16%, elevenfold, eightfold and 21%. Four more cases have no calculated rate. Nearly all the rates are of silanes and germanes, and none is of Mo, W, Ru, Rh or Ir, nor of an exchange between centres, a silylation, an addition to an oxo or a transfer of O."], "members": [{"member": "Al(CH3)2Cl + SiH2I2 → Al(CH3)2I + SiH2ClI", "ωB97M-V": 42.6, "PW6B95-D3(BJ)": 31.9, "PBE0-D3(BJ)": 30.4, "r²SCAN-D4": 38.1}, {"member": "AlCl3 + SiH2I2 → AlCl2I + SiH2ClI", "ωB97M-V": 36.0, "PW6B95-D3(BJ)": 24.4, "PBE0-D3(BJ)": 23.0, "r²SCAN-D4": 32.1}, {"member": "BCl3 + SiH2I2 → BCl2I + SiH2ClI", "ωB97M-V": 122.8, "PW6B95-D3(BJ)": 114.8, "PBE0-D3(BJ)": 108.1, "r²SCAN-D4": 118.0}, {"member": "Co(tmeda)Cl2 + SiH2I2 → Co(tmeda)ClI + SiH2ClI (tmeda is tetramethylethylenediamine, C6H16N2) (Co(tmeda)Cl2 as a quartet) (Co(tmeda)ClI as a quartet)", "ωB97M-V": 42.6, "PW6B95-D3(BJ)": 31.7, "PBE0-D3(BJ)": 37.1, "r²SCAN-D4": 42.7}, {"member": "CoCl2 + SiH2I2 → CoClI + SiH2ClI (CoCl2 as a quartet) (CoClI as a quartet)", "ωB97M-V": 12.7, "PW6B95-D3(BJ)": -7.3, "PBE0-D3(BJ)": 0.2, "r²SCAN-D4": 6.2}, {"member": "CrO2Cl2 + SiH2I2 → CrO2ClI + SiH2ClI", "ωB97M-V": 101.3, "PW6B95-D3(BJ)": 87.8, "PBE0-D3(BJ)": 90.1, "r²SCAN-D4": 99.8}, {"member": "CuCl + SiH2I2 → CuI + SiH2ClI", "note": "Its own record has doubts.", "ωB97M-V": -31.2, "PW6B95-D3(BJ)": -46.0, "PBE0-D3(BJ)": -49.3, "r²SCAN-D4": -90.3}, {"member": "GeCl4 + SiH2I2 → GeCl3I + SiH2ClI", "ωB97M-V": 147.2, "PW6B95-D3(BJ)": 131.5, "PBE0-D3(BJ)": 129.5, "r²SCAN-D4": 136.6}, {"member": "HfCl4 + SiH2I2 → HfCl3I + SiH2ClI", "ωB97M-V": 79.7, "PW6B95-D3(BJ)": 69.3, "PBE0-D3(BJ)": 70.2, "r²SCAN-D4": 78.7}, {"member": "InCl3 + SiH2I2 → InCl2I + SiH2ClI", "ωB97M-V": 23.0, "PW6B95-D3(BJ)": 15.7, "PBE0-D3(BJ)": 13.4, "r²SCAN-D4": 16.9}, {"member": "IrCl(CO)3 + SiH2I2 → IrI(CO)3 + SiH2ClI", "ωB97M-V": 52.0, "PW6B95-D3(BJ)": 45.6, "PBE0-D3(BJ)": 38.4, "r²SCAN-D4": 43.9}, {"member": "IrCl3 + SiH2I2 → IrCl2I + SiH2ClI (IrCl3 as a triplet) (IrCl2I as a triplet)", "note": "Its own record has doubts.", "ωB97M-V": -49.8, "PW6B95-D3(BJ)": -54.2, "PBE0-D3(BJ)": -57.3, "r²SCAN-D4": -49.7}, {"member": "MoCl4 + SiH2I2 → MoCl3I + SiH2ClI (MoCl4 as a triplet) (MoCl3I as a triplet)", "ωB97M-V": 62.8, "PW6B95-D3(BJ)": 49.8, "PBE0-D3(BJ)": 49.1, "r²SCAN-D4": 58.5}, {"member": "MoCl5 + SiH2I2 → MoCl4I + SiH2ClI", "ωB97M-V": 61.6, "PW6B95-D3(BJ)": 44.2, "PBE0-D3(BJ)": 48.2, "r²SCAN-D4": 59.1}, {"member": "MoO2Cl2 + SiH2I2 → MoO2ClI + SiH2ClI", "ωB97M-V": 92.8, "PW6B95-D3(BJ)": 81.3, "PBE0-D3(BJ)": 82.1, "r²SCAN-D4": 92.0}, {"member": "MoOCl3 + SiH2I2 → MoOCl2I + SiH2ClI", "ωB97M-V": 23.7, "PW6B95-D3(BJ)": 14.0, "PBE0-D3(BJ)": 12.5, "r²SCAN-D4": 23.2}, {"member": "MoOCl4 + SiH2I2 → MoOCl3I + SiH2ClI", "ωB97M-V": 69.5, "PW6B95-D3(BJ)": 55.2, "PBE0-D3(BJ)": 60.9, "r²SCAN-D4": 75.5}, {"member": "NbCl5 + SiH2I2 → NbCl4I + SiH2ClI", "ωB97M-V": 65.9, "PW6B95-D3(BJ)": 52.3, "PBE0-D3(BJ)": 57.1, "r²SCAN-D4": 69.9}, {"member": "Ni(tmeda)Cl2 + SiH2I2 → Ni(tmeda)ClI + SiH2ClI (tmeda is tetramethylethylenediamine, C6H16N2) (Ni(tmeda)Cl2 as a triplet) (Ni(tmeda)ClI as a triplet)", "ωB97M-V": 32.1, "PW6B95-D3(BJ)": 21.0, "PBE0-D3(BJ)": 26.4, "r²SCAN-D4": 29.0}, {"member": "NiCl2 + SiH2I2 → NiClI + SiH2ClI (NiCl2 as a triplet) (NiClI as a triplet)", "ωB97M-V": 5.4, "PW6B95-D3(BJ)": -10.6, "PBE0-D3(BJ)": -3.4, "r²SCAN-D4": 0.5}, {"member": "PtCl2(CO)2 + SiH2I2 → PtClI(CO)2 + SiH2ClI", "ωB97M-V": 71.6, "PW6B95-D3(BJ)": 65.8, "PBE0-D3(BJ)": 62.8, "r²SCAN-D4": 71.0}, {"member": "ReCl5 + SiH2I2 → ReCl4I + SiH2ClI (ReCl5 as a triplet) (ReCl4I as a triplet)", "note": "Its own record has doubts.", "ωB97M-V": 49.9, "PW6B95-D3(BJ)": 39.5, "PBE0-D3(BJ)": 41.0, "r²SCAN-D4": 42.5}, {"member": "RhCl(CO)2 + SiH2I2 → RhI(CO)2 + SiH2ClI", "note": "Its own record has doubts.", "ωB97M-V": -61.7, "PW6B95-D3(BJ)": -66.6, "PBE0-D3(BJ)": -68.1, "r²SCAN-D4": -60.1}, {"member": "RhCl(PF3)2 + SiH2I2 → RhI(PF3)2 + SiH2ClI", "note": "Its own record has doubts.", "ωB97M-V": -58.9, "PW6B95-D3(BJ)": -65.5, "PBE0-D3(BJ)": -67.4, "r²SCAN-D4": -58.5}, {"member": "RhCl3 + SiH2I2 → RhCl2I + SiH2ClI (RhCl2I as a triplet)", "note": "Its own record has doubts.", "ωB97M-V": -54.0, "PW6B95-D3(BJ)": -70.5, "PBE0-D3(BJ)": -61.3, "r²SCAN-D4": -49.1}, {"member": "RuCl4 + SiH2I2 → RuCl3I + SiH2ClI", "note": "Its own record has doubts.", "ωB97M-V": 67.6, "PW6B95-D3(BJ)": 52.3, "PBE0-D3(BJ)": 48.7, "r²SCAN-D4": 52.8}, {"member": "ScCl3 + SiH2I2 → ScCl2I + SiH2ClI", "ωB97M-V": 13.2, "PW6B95-D3(BJ)": 3.3, "PBE0-D3(BJ)": 2.8, "r²SCAN-D4": 7.9}, {"member": "SiCl4 + SiH2I2 → SiCl3I + SiH2ClI", "ωB97M-V": 183.2, "PW6B95-D3(BJ)": 167.5, "PBE0-D3(BJ)": 165.0, "r²SCAN-D4": 177.1}, {"member": "SiHCl3 + SiH2I2 → SiHCl2I + SiH2ClI", "ωB97M-V": 164.3, "PW6B95-D3(BJ)": 150.7, "PBE0-D3(BJ)": 147.3, "r²SCAN-D4": 159.2}, {"member": "SnCl2 + SiH2I2 → SnClI + SiH2ClI", "ωB97M-V": 35.8, "PW6B95-D3(BJ)": 23.8, "PBE0-D3(BJ)": 22.5, "r²SCAN-D4": 28.5}, {"member": "SnCl4 + SiH2I2 → SnCl3I + SiH2ClI", "ωB97M-V": 100.8, "PW6B95-D3(BJ)": 85.9, "PBE0-D3(BJ)": 84.6, "r²SCAN-D4": 89.8}, {"member": "TaCl5 + SiH2I2 → TaCl4I + SiH2ClI", "ωB97M-V": 65.8, "PW6B95-D3(BJ)": 53.4, "PBE0-D3(BJ)": 57.4, "r²SCAN-D4": 69.7}, {"member": "Ti(CH3)Cl3 + SiH2I2 → Ti(CH3)Cl2I + SiH2ClI", "ωB97M-V": 95.4, "PW6B95-D3(BJ)": 81.5, "PBE0-D3(BJ)": 82.6, "r²SCAN-D4": 91.5}, {"member": "TiCl4 + SiH2I2 → TiCl3I + SiH2ClI", "ωB97M-V": 103.3, "PW6B95-D3(BJ)": 87.0, "PBE0-D3(BJ)": 88.5, "r²SCAN-D4": 97.5}, {"member": "VCl4 + SiH2I2 → VCl3I + SiH2ClI", "ωB97M-V": 96.3, "PW6B95-D3(BJ)": 78.3, "PBE0-D3(BJ)": 80.2, "r²SCAN-D4": 87.7}, {"member": "VOCl3 + SiH2I2 → VOCl2I + SiH2ClI", "ωB97M-V": 96.5, "PW6B95-D3(BJ)": 82.5, "PBE0-D3(BJ)": 84.0, "r²SCAN-D4": 93.2}, {"member": "WCl5 + SiH2I2 → WCl4I + SiH2ClI", "note": "Its own record has doubts.", "ωB97M-V": 52.6, "PW6B95-D3(BJ)": 36.8, "PBE0-D3(BJ)": 39.7, "r²SCAN-D4": 50.1}, {"member": "WCl6 + SiH2I2 → WCl5I + SiH2ClI", "ωB97M-V": 134.5, "PW6B95-D3(BJ)": 123.9, "PBE0-D3(BJ)": 132.0, "r²SCAN-D4": 153.9}, {"member": "WO2Cl2 + SiH2I2 → WO2ClI + SiH2ClI", "note": "Its own record has doubts.", "ωB97M-V": 93.9, "PW6B95-D3(BJ)": 82.3, "PBE0-D3(BJ)": 82.8, "r²SCAN-D4": 92.2}, {"member": "WOCl4 + SiH2I2 → WOCl3I + SiH2ClI", "ωB97M-V": 75.8, "PW6B95-D3(BJ)": 62.8, "PBE0-D3(BJ)": 67.3, "r²SCAN-D4": 80.3}, {"member": "YCl3 + SiH2I2 → YCl2I + SiH2ClI", "ωB97M-V": 11.0, "PW6B95-D3(BJ)": 1.2, "PBE0-D3(BJ)": 1.6, "r²SCAN-D4": 7.3}, {"member": "ZnCl2 + SiH2I2 → ZnClI + SiH2ClI", "ωB97M-V": 37.2, "PW6B95-D3(BJ)": 28.2, "PBE0-D3(BJ)": 25.9, "r²SCAN-D4": 28.4}, {"member": "ZrCl4 + SiH2I2 → ZrCl3I + SiH2ClI", "note": "Its own record has doubts.", "ωB97M-V": 79.1, "PW6B95-D3(BJ)": 68.3, "PBE0-D3(BJ)": 68.8, "r²SCAN-D4": 77.5}], "agreement": {"margin": 4.0, "all methods": {"on_each_member's_sign": {"agree": 39, "disagree": 2, "too_close_to_tell": 2}, "on_each_pair's_order": {"agree": 830, "disagree": 10, "too_close_to_tell": 63}}, "PW6B95-D3(BJ) against ωB97M-V": {"on_each_member's_sign": {"agree": 39, "disagree": 2, "too_close_to_tell": 2}, "on_each_pair's_order": {"agree": 850, "disagree": 1, "too_close_to_tell": 52}, "mean_difference": -12.1, "mean_absolute_difference_as_percent_of_the_mean_size": 17.6, "mean_absolute_difference_in_changes_between_members_as_percent_of_their_mean_size": 6.6}, "PBE0-D3(BJ) against ωB97M-V": {"on_each_member's_sign": {"agree": 39, "disagree": 0, "too_close_to_tell": 4}, "on_each_pair's_order": {"agree": 848, "disagree": 0, "too_close_to_tell": 55}, "mean_difference": -11.4, "mean_absolute_difference_as_percent_of_the_mean_size": 16.6, "mean_absolute_difference_in_changes_between_members_as_percent_of_their_mean_size": 6.8}, "r²SCAN-D4 against ωB97M-V": {"on_each_member's_sign": {"agree": 42, "disagree": 0, "too_close_to_tell": 1}, "on_each_pair's_order": {"agree": 841, "disagree": 7, "too_close_to_tell": 55}, "mean_difference": -4.07, "mean_absolute_difference_as_percent_of_the_mean_size": 8.9, "mean_absolute_difference_in_changes_between_members_as_percent_of_their_mean_size": 13.2}}}]}